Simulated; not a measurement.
{"formula": "Ca5Sb2As", "space_group": "Pnma", "property": "orbital make-up of the electronic states", "method": {"name": "r²SCAN+rVV10, with Löwdin's projections of the states", "program": "our DFT code", "known_error": "In our tests on 61 crystals, our DFT code and VASP agreed within 0.05 eV on a centre and 1 point on a share nine times in ten, but another choice of orbitals often changes a share by 10 to 60% of itself, and typically moves a centre by 0.1 eV, or by 0.3 for an early metal's d and 0.7 for a metal's p."}, "notes": ["Our DFT code projects the states on free atoms' orbitals, made orthogonal by Löwdin's method, and our own script averages over energy, so counts and shares are approximate.", "A shell's centre is the mean energy of the middle 80% of its filled states, over all its element's atoms, and its marks are the means around their 10% and 90% points. Its count includes its share of the bonds, so a formally empty shell has one too.", "Energies are from the valence-band top, and states are counted down to −17 eV. A shell may have gaps between its marks, so its centre is a mean and needn't be a level. Weight in a distant band can pull a mark far out, and the centre too.", "The shares of the highest filled and the lowest empty state are means over any states that are degenerate with them. Those within 0.3 eV can differ, since a flatter band nearby can outweigh that state.", "The rest of the states lies in shells that aren't named, such as most elements' outer s, or in no orbital, as between the atoms. Most metals' empty p shells aren't projected on, so their neighbours' counts and shares take in part of that weight.", "The empty d shell of Ca is projected on for the shares, and not for the counts.", "The d shell of Ca is wide enough to take in part of the neighbours' states, so its weight in the filled states can be too high.", "These states are calculated without spin–orbit coupling, which would split Sb 5p.", "The remaining notes are on the crystal's structure and ground state.", "r²SCAN+rVV10 can choose the wrong magnetic order, or give one to a crystal that really has none."], "caution": "The crystal's structure or ground state is in some doubt; see the notes after the results.", "values": {"filled_shells": {"Sb 5s": {"electrons_per_atom": 1.8, "centre_eV": -8.96, "lower_mark_eV": -9.3, "upper_mark_eV": -7.8}, "Sb 5p": {"electrons_per_atom": 4.9, "centre_eV": -2.05, "lower_mark_eV": -3.4, "upper_mark_eV": -1.2}, "As 4s": {"electrons_per_atom": 1.8, "centre_eV": -10.48, "lower_mark_eV": -10.6, "upper_mark_eV": -9.7}, "As 4p": {"electrons_per_atom": 5.0, "centre_eV": -2.36, "lower_mark_eV": -3.4, "upper_mark_eV": -1.5}}, "shares_within_0.3_eV_of_the_valence_band_top_percent": {"Ca 3d": 57, "Sb 5p": 10, "As 4p": 5, "As 4s": 1, "the rest": 27}, "shares_within_0.3_eV_of_the_conduction_band_bottom_percent": {"Ca 3d": 74, "Sb 5p": 2, "As 4p": 2, "As 4s": 1, "the rest": 21}, "shares_of_the_highest_filled_state_percent": {"Ca 3d": 62, "Sb 5p": 10, "As 4p": 5, "the rest": 23}, "shares_of_the_lowest_empty_state_percent": {"Ca 3d": 77, "As 4p": 3, "Sb 5p": 1, "the rest": 19}}, "structure": {"cell": {"a": 12.34, "b": 9.287, "c": 8.107}, "sites": [["Ca", "4c", 0.0034, 0.25, 0.0426], ["Ca", "4c", 0.2176, 0.25, 0.3316], ["Ca", "4c", 0.2945, 0.25, 0.8605], ["Ca", "8d", 0.0721, 0.0389, 0.6872], ["Sb", "8d", 0.1712, 0.5118, 0.0678], ["As", "4c", 0.4846, 0.25, 0.0748]], "relaxed_in": "r²SCAN+rVV10", "starting_structure": "a guess, made by putting other elements into another crystal's structure, and relaxing or resizing it with learned potentials"}, "ground_state": {"method": "r²SCAN+rVV10", "program": "our DFT code", "energy_above_hull_meV_per_atom": 0, "magnetic_order": "antiferromagnetic"}, "notes_on_the_results": {"notes": ["The remaining notes are on the crystal's structure and ground state.", "Each spin is spread over several atoms or lies between them. The spin density's absolute value adds up to 0.94 μB per formula unit, and the moments within atomic spheres, without their signs, to 0.24. The state that counts as parallel spins has a net moment of 1.00 μB per formula unit.", "Where a spin is spread over several atoms, as here, the gap in r²SCAN+rVV10 was typically about half of HSE06's in our tests.", "Another opposed order of its spins, which wasn't relaxed, may lie as low, and would have somewhat different moments and bands."]}, "run_times": {"this_property": ["Our DFT code, r²SCAN+rVV10 single point with density of states, 2 runs (64 atoms, 3×3×3 k-mesh, 5×5×5 k-mesh for the density of states, spin-polarised): 49 to 53 min each on 16 vCPUs (Intel Xeon).", "Of these, the runs added for the analysis of the shells (methods run: r²SCAN+rVV10) used 13 vCPU-hours.", "Of these, the runs added for the analysis of the band edges (methods run: r²SCAN+rVV10) used 14 vCPU-hours.", "A calculation may also rest on runs that weren't added for it."]}}